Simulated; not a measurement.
{"material": "R-3m PtCoO₂(0001) on P6₃/mmc SrAgP(0001)", "family": "metals on semiconductors and insulators", "design": {"substrate": "SrAgP", "film": "PtCoO2", "fit": 1}, "method": "One abrupt interface between two stoichiometric slabs in vacuum, at 0 K, with the film strained to the substrate. Indices are on the axes of each space group's standard setting. Each crystal was relaxed beforehand in r²SCAN+rVV10 in VASP. The learned potential PET-MAD ranked its faces and endings, and with D3 chose the arrangement, and but for magnetic metals and some other magnets set the film's thinning and inner displacements and each slab's far face, which DFT holds as they are. r²SCAN+rVV10 in our DFT code (PAW, 480 eV, dipole correction) relaxed up to 6 Å on each side of the interface, and the same atoms of each slab alone, for up to three pairs of endings. The values are those of the pair with the highest work of separation less the cost of its two cuts, which is the potential's less what the bare slabs gain in DFT. Band edges are those of the unstrained bulk crystals in HSE06, plus any spin–orbit shift from r²SCAN in VASP, lined up by the atoms' potentials in each slab's middle, and followed to the interface along any field there.", "check_against_measurements": {"summary": "The barriers were compared with published measurements on 249 pairs, whatever face was measured and with a pair's two barriers related by its measured gap, and were 0.45 eV off for electrons and 0.53 for holes (root mean square), with the largest misses on wide gaps. Their differences between two substrates under one metal beat predicting none, though for electrons only narrowly without the gaps of over 5 eV, but those between two metals on one substrate didn't: they were 0.44 eV off against 0.38, though 70% of those measured at 0.2 eV or more had the right sign. The works were compared with those of 62 pairs, mostly from liquid drops on ceramics or glass and then raised by 28% (the median by which the solid metals' calculated surface energies exceed their liquids' measured surface tensions), and were 0.76 J/m² too high on average, most of all on nitrides, SiC and diamond, and their differences were worse than predicting none (1.04 against 0.54 J/m²). The dipole is unchecked. Where two metals' barriers were calculated to differ by 0.65 eV or more, the measured difference was typically a third of that, so a ranking of metals is the calculation's, and may not hold in real contacts. The 25 electron barriers that were calculated at 0.6 eV or less, with 1.5 eV or more for holes, were 0.5 eV too low on average. About a fifth of the library was added after this comparison: most of its magnets, ordered alloys and semimetals, every crystal of over 24 atoms, and those with Pr, Nd or a noble gas. Eleven electron barriers with those metals, seven of them Cr's, were then 0.77 eV off, or 0.43 without Cr on BN, which was 2.2 eV too low. Three more were stopped unfinished.", "properties": {"electron barrier": {"bar": "missed, with an error in a change of substrate of 0.63 eV, against a bar of 0.40 and 1.31 for predicting no change", "least_change_taken_as_resolved": "0.65 eV"}, "hole barrier": {"bar": "missed, with an error in a change of substrate of 0.80 eV, against a bar of 0.40 and 1.71 for predicting no change", "least_change_taken_as_resolved": "0.8 eV"}}, "failed": {"a barrier's change between two metals on one substrate": "an error of 0.44 eV, against a bar of 0.40 and 0.38 for predicting no change", "work of separation": "an error in a change of 1.04 J/m², against a bar of 0.45 and 0.54 for predicting no change"}}, "known_limit": "Against measurements of liquid metals on crystals with a gap, this method's works of separation did worse than predicting no change. They are those of ideal, clean faces, and can be many times the measured ones, above all on diamond, SiC and nitrides.", "warnings": ["Nothing tests how far the two crystals would react in time, or whether this interface could be grown. Other faces, endings or oxygen contents can give very different values."], "caution": "Some of these results are doubtful; see the notes after them.", "substrate": {"formula": "SrAgP", "space_group": "P6_3/mmc", "lattice_lengths_A": [4.394, 4.394, 8.251], "face": "(0001)", "cells_in_the_ending": 2, "outer_planes_before_relaxing": "AgP, Sr₂ at 2.1 Å", "on_the_relaxed_bare_face": "each element's outermost atom lies at a depth of 0.0 Å for Ag, 0.6 Å for P and 2.3 Å for Sr", "hse06_gap_eV": 0.94, "r2scan_rvv10_gap_without_spin_orbit_coupling_eV": 0.6, "spin_orbit_coupling_included": true, "bare_ionisation_energy_eV": 4.58, "bare_electron_affinity_eV": 3.63}, "film": {"formula": "PtCoO2", "space_group": "R-3m", "lattice_lengths_A": [2.815, 2.815, 17.819], "face": "(0001)", "cells_in_the_ending": 1, "outer_planes_before_relaxing": "Pt, O at 2.0 Å, Co at 3.0 Å", "on_the_relaxed_bare_face": "each element's outermost atom lies at a depth of 0.0 Å for Pt, 2.0 Å for O and 2.9 Å for Co", "note": "The lattice lengths are the unstrained crystal's, and the bare levels the strained film's.", "bare_work_function_eV": 4.91}, "fit": "9 cells of PtCoO₂(0001) on 4 of SrAgP(0001), with [2-1-10] along [11-20], in 66.9 Å² and 144 atoms; the film is strained by +4.0% and +4.0% in the plane and −1.4% along its normal", "values": {"electron_barrier_eV": 1.09, "hole_barrier_eV": -0.15, "work_of_separation_J_per_m2": 3.91, "shortest_distance_across_A": 2.23, "interface_dipole_eV": 0.18}, "standard_errors": {"electron_barrier_eV": 0.2, "hole_barrier_eV": 0.2, "interface_dipole_eV": 0.2}, "definitions": {"electron_barrier_eV": "The substrate's conduction edge less the Fermi level.", "hole_barrier_eV": "The Fermi level less the substrate's valence edge.", "work_of_separation_J_per_m2": "The energy to part the interface into two relaxed slabs, with the film still strained.", "shortest_distance_across_A": "The shortest distance between an atom of the substrate and one of the film.", "interface_dipole_eV": "How far joining raises the film's levels against the substrate's, from where a common vacuum level puts them.", "standard_errors": "Rough allowances for tied endings, a field in a slab, charge in r²SCAN's bands or a semimetal's gap on the k-mesh. They aren't statistical, and leave out the method's own error."}, "search": ["the learned potential PET-MAD, with D3's dispersion, relaxed 64 placings of 4 pairs of endings, and has a work of separation of 3.80 J/m² for this one", "SrAgP(0001) is made neutral by a partly filled outer plane, and ends, before relaxing and in 2 cells of its face, in AgP, Sr₂ at 2.1 Å", "PtCoO₂ ends, before relaxing and in one cell of its face, in Pt, O at 2.0 Å, Co at 3.0 Å"], "other_endings": ["in the same DFT with SrAgP ending in Sr, Ag₂P₂ at 2.1 Å and PtCoO₂ ending in O, Co at 1.0 Å, O at 1.9 Å, which ranks 1.37 J/m² behind: electron barrier 1.34 eV, hole barrier −0.40 eV, dipole +5.79 eV and work of separation 2.45 J/m², with a bare ionisation energy of 1.69 eV for SrAgP, a bare work function of 7.88 eV for PtCoO₂ and O–Sr nearest across (its joined cell's furthest atom, of Sr, moved 0.39 Å; less sure, for charge in r²SCAN's own bands, a negative barrier and states deep in a bare slab's gap)"], "bonding": "shortest distance across 2.23 Å (Pt–P, the film's atom first); contacts within 1.17 times their covalent radii and 0.7 Å of both atoms' shortest: Pt–P 9.0 per nm² at 2.23–2.25 Å, Pt–Ag 6.0 per nm² at 2.65–3.08 Å, Pt–Sr 3.0 per nm² at 2.84–3.11 Å", "structure": {"cell_A": [[-8.788, 0.0, 0.0], [4.394, -7.611, 0.0], [0.0, 0.0, 50.4]], "symbols": "Ag P Sr Sr Ag P Ag P Sr Sr Ag P Ag P Sr Sr Ag P Ag P Sr Sr Ag P Ag P Sr Sr Ag P Ag P Sr Sr Ag P Ag P Sr Sr Ag P Ag P Sr Sr Ag P Ag P Sr Sr Ag P Ag P Sr Sr Ag P Ag P Sr Sr Ag P Ag P Sr Sr Ag P O Co O Pt O Co O Pt O Co O Pt O Co O Pt O Co O Pt O Co O Pt O Co O Pt O Co O Pt O Co O Pt O Co O Pt O Co O Pt O Co O Pt O Co O Pt O Co O Pt O Co O Pt O Co O Pt O Co O Pt O Co O Pt", "substrate_atoms": 72, "positions_from_the_learned_potential_A": [[-1.81, -1.05, 7.43], [-0.06, -2.57, 8.05], [2.1, -3.86, 9.73], [-2.1, -3.75, 9.83], [0.03, -2.52, 11.84], [-2.21, -1.27, 11.89], [-2.21, -6.35, 11.76], [-4.38, -5.06, 11.79], [-6.59, -3.81, 13.88], [-2.2, -3.81, 13.88], [-2.2, -1.27, 15.94], [0.0, -2.54, 15.94], [-4.39, -5.07, 15.94], [-2.2, -6.34, 15.94], [-6.59, -3.81, 18.01], [-2.2, -3.81, 18.01], [0.0, -2.54, 20.07], [-2.2, -1.27, 20.07], [-2.2, -6.34, 20.07], [-4.39, -5.07, 20.07], [-6.59, -3.81, 22.13], [-2.2, -3.81, 22.13], [-2.2, -1.27, 24.19], [0.0, -2.54, 24.19], [-4.39, -5.07, 24.19], [-2.2, -6.34, 24.19], [-6.59, -3.81, 26.26], [-2.2, -3.81, 26.26], [0.06, -2.47, 28.42], [-2.19, -1.28, 28.11], [-2.28, -6.35, 28.32], [-4.4, -5.09, 28.35], [-6.29, -3.87, 30.38], [-1.99, -3.77, 30.29], [-3.86, -5.94, 30.9], [0.26, -4.97, 31.82], [0.38, -4.85, 7.43], [2.13, -6.38, 8.05], [-0.1, -0.06, 9.73], [0.1, -7.55, 9.83], [2.22, -6.33, 11.84], [-0.01, -5.08, 11.89], [-4.41, -2.55, 11.76], [-6.57, -1.26, 11.79], [0.0, 0.0, 13.88], [-4.39, 0.0, 13.88], [0.0, -5.07, 15.94], [2.2, -6.34, 15.94], [-6.59, -1.27, 15.94], [-4.39, -2.54, 15.94], [0.0, 0.0, 18.01], [-4.39, 0.0, 18.01], [2.2, -6.34, 20.07], [0.0, -5.07, 20.07], [-4.39, -2.54, 20.07], [-6.59, -1.27, 20.07], [0.0, 0.0, 22.13], [-4.39, 0.0, 22.13], [0.0, -5.07, 24.19], [2.2, -6.34, 24.19], [-6.59, -1.27, 24.19], [-4.39, -2.54, 24.19], [0.0, 0.0, 26.26], [-4.39, 0.0, 26.26], [2.16, -6.35, 28.3], [-0.01, -5.06, 28.13], [-4.34, -2.51, 28.35], [-6.56, -1.28, 28.3], [-1.53, -0.42, 30.97], [-0.36, -7.43, 30.34], [-7.43, -1.1, 30.85], [-4.11, -2.34, 31.76], [-2.64, -4.94, 42.97], [-2.64, -6.63, 42.15], [-7.03, -0.71, 41.19], [-7.03, -0.71, 39.22], [-7.03, -0.7, 37.22], [-2.64, -4.94, 36.3], [-2.61, -6.64, 35.36], [-2.71, -6.67, 33.21], [-4.1, -7.48, 42.97], [0.29, -1.56, 42.15], [0.29, -3.25, 41.19], [0.29, -3.25, 39.22], [0.3, -3.25, 37.23], [-4.1, -7.48, 36.29], [0.28, -1.57, 35.38], [0.33, -1.5, 33.25], [-1.17, -2.4, 42.97], [-1.17, -4.09, 42.15], [-1.17, -5.79, 41.19], [-1.17, -5.79, 39.22], [-1.16, -5.79, 37.22], [-1.17, -2.4, 36.32], [-1.2, -4.07, 35.41], [-1.14, -4.11, 33.29], [-5.57, -4.94, 42.97], [3.22, -6.63, 42.15], [-1.17, -0.71, 41.19], [-1.17, -0.71, 39.22], [-1.15, -0.7, 37.23], [-5.55, -4.94, 36.31], [3.21, -6.63, 35.4], [3.38, -6.41, 33.27], [1.76, -7.48, 42.97], [-2.64, -1.56, 42.15], [-2.64, -3.25, 41.19], [-2.63, -3.25, 39.22], [-2.64, -3.25, 37.22], [1.77, -7.48, 36.32], [-2.59, -1.54, 35.41], [-2.7, -1.63, 33.32], [-4.1, -2.4, 42.97], [-4.1, -4.09, 42.15], [-4.1, -5.79, 41.19], [-4.1, -5.79, 39.22], [-4.09, -5.8, 37.22], [-4.1, -2.41, 36.29], [-4.09, -4.13, 35.37], [-4.06, -4.09, 33.15], [0.29, -4.94, 42.97], [0.29, -6.63, 42.15], [-4.1, -0.71, 41.19], [-4.1, -0.71, 39.22], [-4.1, -0.72, 37.22], [0.3, -4.94, 36.31], [0.31, -6.68, 35.41], [0.38, -6.64, 33.28], [-1.17, -7.48, 42.97], [-5.57, -1.56, 42.15], [-5.57, -3.25, 41.19], [-5.56, -3.25, 39.22], [-5.55, -3.24, 37.22], [-1.17, -7.49, 36.3], [-5.6, -1.54, 35.36], [-5.64, -1.51, 33.15], [-7.03, -2.4, 42.97], [1.76, -4.09, 42.15], [1.76, -5.79, 41.19], [1.76, -5.79, 39.22], [1.76, -5.78, 37.23], [-7.03, -2.39, 36.3], [1.8, -4.07, 35.42], [1.68, -4.1, 33.31]], "relaxed_positions_A": [[-1.81, -1.05, 7.43], [-0.06, -2.57, 8.05], [2.1, -3.86, 9.73], [-2.1, -3.75, 9.83], [0.03, -2.52, 11.84], [-2.21, -1.27, 11.89], [-2.21, -6.35, 11.76], [-4.38, -5.06, 11.79], [-6.59, -3.81, 13.88], [-2.2, -3.81, 13.88], [-2.2, -1.27, 15.94], [0.0, -2.54, 15.94], [-4.39, -5.07, 15.94], [-2.2, -6.34, 15.94], [-6.59, -3.81, 18.01], [-2.2, -3.81, 18.01], [0.0, -2.54, 20.07], [-2.2, -1.27, 20.07], [-2.2, -6.34, 20.07], [-4.39, -5.07, 20.07], [-6.59, -3.81, 22.13], [-2.2, -3.81, 22.13], [-2.2, -1.27, 24.19], [0.0, -2.54, 24.19], [-4.39, -5.07, 24.19], [-2.2, -6.34, 24.19], [-6.59, -3.81, 26.26], [-2.2, -3.81, 26.26], [0.07, -2.46, 28.41], [-2.17, -1.27, 28.11], [-2.29, -6.34, 28.33], [-4.4, -5.09, 28.39], [-6.31, -3.84, 30.39], [-1.94, -3.76, 30.3], [-3.84, -5.92, 30.9], [0.28, -4.99, 31.83], [0.38, -4.85, 7.43], [2.13, -6.38, 8.05], [-0.1, -0.06, 9.73], [0.1, -7.55, 9.83], [2.22, -6.33, 11.84], [-0.01, -5.08, 11.89], [-4.41, -2.55, 11.76], [-6.57, -1.26, 11.79], [0.0, 0.0, 13.88], [-4.39, 0.0, 13.88], [0.0, -5.07, 15.94], [2.2, -6.34, 15.94], [-6.59, -1.27, 15.94], [-4.39, -2.54, 15.94], [0.0, 0.0, 18.01], [-4.39, 0.0, 18.01], [2.2, -6.34, 20.07], [0.0, -5.07, 20.07], [-4.39, -2.54, 20.07], [-6.59, -1.27, 20.07], [0.0, 0.0, 22.13], [-4.39, 0.0, 22.13], [0.0, -5.07, 24.19], [2.2, -6.34, 24.19], [-6.59, -1.27, 24.19], [-4.39, -2.54, 24.19], [0.0, 0.0, 26.26], [-4.39, 0.0, 26.26], [2.16, -6.34, 28.32], [-0.01, -5.05, 28.11], [-4.33, -2.51, 28.39], [-6.55, -1.28, 28.34], [-1.53, -0.39, 30.98], [-0.38, -7.43, 30.36], [-7.44, -1.08, 30.85], [-4.09, -2.36, 31.76], [-2.64, -4.96, 43.02], [-2.64, -6.65, 42.19], [-7.03, -0.73, 41.24], [-7.03, -0.73, 39.27], [-7.04, -0.72, 37.27], [-2.64, -4.97, 36.34], [-2.62, -6.66, 35.4], [-2.7, -6.7, 33.19], [-4.1, -7.49, 43.02], [0.29, -1.58, 42.19], [0.29, -3.27, 41.24], [0.3, -3.27, 39.27], [0.3, -3.28, 37.28], [-4.1, -7.5, 36.34], [0.28, -1.58, 35.43], [0.29, -1.51, 33.24], [-1.17, -2.42, 43.02], [-1.17, -4.11, 42.19], [-1.17, -5.8, 41.24], [-1.17, -5.81, 39.27], [-1.16, -5.8, 37.27], [-1.16, -2.42, 36.37], [-1.21, -4.09, 35.46], [-1.13, -4.17, 33.35], [-5.57, -4.96, 43.02], [3.22, -6.65, 42.19], [-1.17, -0.73, 41.24], [-1.17, -0.73, 39.27], [-1.16, -0.73, 37.28], [-5.55, -4.96, 36.36], [3.21, -6.65, 35.45], [3.36, -6.39, 33.26], [1.76, -7.49, 43.02], [-2.64, -1.58, 42.19], [-2.64, -3.27, 41.24], [-2.63, -3.27, 39.27], [-2.65, -3.27, 37.27], [1.77, -7.5, 36.37], [-2.59, -1.56, 35.45], [-2.69, -1.67, 33.36], [-4.1, -2.42, 43.02], [-4.1, -4.11, 42.19], [-4.1, -5.8, 41.24], [-4.1, -5.81, 39.27], [-4.09, -5.82, 37.27], [-4.1, -2.42, 36.33], [-4.1, -4.16, 35.4], [-4.07, -4.06, 33.23], [0.29, -4.96, 43.02], [0.29, -6.65, 42.19], [-4.1, -0.73, 41.24], [-4.1, -0.73, 39.27], [-4.1, -0.75, 37.27], [0.3, -4.96, 36.35], [0.3, -6.7, 35.45], [0.36, -6.63, 33.34], [-1.17, -7.49, 43.02], [-5.57, -1.58, 42.19], [-5.56, -3.27, 41.24], [-5.56, -3.27, 39.27], [-5.55, -3.26, 37.27], [-1.18, -7.5, 36.35], [-5.6, -1.55, 35.41], [-5.59, -1.53, 33.21], [-7.03, -2.42, 43.02], [1.76, -4.11, 42.19], [1.76, -5.8, 41.24], [1.76, -5.81, 39.27], [1.76, -5.8, 37.28], [-7.03, -2.41, 36.35], [1.8, -4.08, 35.46], [1.65, -4.14, 33.37]], "largest_force_eV_per_A": 0.056}, "notes_on_the_results": {"warnings": ["SrAgP's bare levels, and so the dipole, are those of its partly filled plane, and may be far from a real surface's. So may the line-up, where the crystals hardly bond.", "The Fermi level has reached r²SCAN's own valence band, whose carriers hold it back, so the barriers are less sure. The edges are read just behind the relaxed atoms.", "A negative barrier's size isn't reliable, since the edges were corrected after the charge had settled, and the k-mesh misses the band's extremum. It means that there is little or no barrier, and that the other is about the gap.", "The joined cell has rearranged, moving an atom of P in SrAgP by 2.9 Å, and another search could end elsewhere.", "The crystals have begun to react or mix, and the values include that. These atoms have lost at least half of their shortest bonds to their own crystal, and are bonded to the other: 2 Ag of SrAgP (from P to Pt) and 2 P of SrAgP (from Ag to Pt)."]}, "run_times": ["structure search with the learned potential PET-MAD and D3 (144 atoms): 422 s on 16 vCPUs (AMD EPYC).", "r²SCAN+rVV10 potentials and edges of a bulk crystal in our DFT code (6 atoms): 4 s on 16 vCPUs (AMD EPYC).", "HSE06 band edges of a bulk crystal in our DFT code (6 atoms): 20 s on 16 vCPUs (Intel Xeon).", "r²SCAN+rVV10 relaxation of a slab in our DFT code, 5 runs (72 to 144 atoms): 31 to 430 s each on 16 vCPUs (AMD EPYC, Intel Xeon).", "r²SCAN+rVV10 single point of a slab in our DFT code, 4 runs (72 to 144 atoms): 67 to 421 s each on 16 vCPUs (AMD EPYC).", "r²SCAN+rVV10 single point of a slab in our DFT code, 2 runs (72 to 144 atoms): 1,617 to 6,381 s each on 16 vCPUs (Intel Xeon).", "r²SCAN+rVV10 relaxation of a slab in our DFT code (72 atoms): 527 s on 16 vCPUs (Intel Xeon)."]}